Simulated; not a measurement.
{"formula": "NaNdP2S6", "space_group": "P-1", "property": "orbital make-up of the electronic states", "method": {"name": "r²SCAN, with Löwdin's projections of the states", "program": "our DFT code", "known_error": "In our tests on 61 crystals, our DFT code and VASP agreed within 0.05 eV on a centre and 1 point on a share nine times in ten, but another choice of orbitals often changes a share by 10 to 60% of itself, and typically moves a centre by 0.1 eV, or by 0.3 for an early metal's d and 0.7 for a metal's p."}, "notes": ["Our DFT code projects the states on free atoms' orbitals, made orthogonal by Löwdin's method, and our own script averages over energy, so counts and shares are approximate.", "A shell's centre is the mean energy of the middle 80% of its filled states, over all its element's atoms, and its marks are the means around their 10% and 90% points. Its count includes its share of the bonds, so a formally empty shell has one too.", "Energies are from the valence-band top, and states are counted down to −17 eV. A shell may have gaps between its marks, so its centre is a mean and needn't be a level. Weight in a distant band can pull a mark far out, and the centre too.", "The shares of the highest filled and the lowest empty state are means over any states that are degenerate with them. Those within 0.3 eV can differ, since a flatter band nearby can outweigh that state.", "The rest of the states lies in shells that aren't named, such as most elements' outer s, or in no orbital, as between the atoms. Most metals' empty p shells aren't projected on, so their neighbours' counts and shares take in part of that weight.", "The d shell of Nd is wide enough to take in part of the neighbours' states, so its weight in the filled states can be too high.", "The remaining notes are on the crystal's structure and ground state.", "Nd is calculated as trivalent, with its 4f electrons held in the core, so their moment and levels are left out. Its PAW file is pslibrary's, regenerated with an added f projector that was set by agreement with VASP.", "The gap in r²SCAN is usually too narrow, but the 4f levels that are left out, above all Pr's and Tb's, can really lie inside a wide gap, and make the real one narrower still."], "structure": {"cell": {"a": 7.029, "b": 7.283, "c": 9.271, "alpha": 87.36, "beta": 87.34, "gamma": 87.42}, "sites": [["Na", "2i", 0.0241, 0.0967, 0.2235], ["Nd", "2i", 0.4821, 0.616, 0.2492], ["P", "2i", 0.143, 0.5398, 0.532], ["P", "2i", 0.4358, 0.8934, 0.9366], ["S", "2i", 0.1312, 0.5367, 0.7503], ["S", "2i", 0.1908, 0.7867, 0.4348], ["S", "2i", 0.2082, 0.8056, 0.0585], ["S", "2i", 0.3286, 0.3375, 0.4592], ["S", "2i", 0.356, 0.3119, 0.0621], ["S", "2i", 0.3765, 0.0112, 0.7429]], "relaxed_in": "r²SCAN", "starting_structure": "a guess, made by putting other elements into another crystal's structure, and relaxing or resizing it with learned potentials"}, "values": {"filled_shells": {"Nd 5d": {"electrons_per_atom": 1.7, "centre_eV": null, "lower_mark_eV": null, "upper_mark_eV": -0.8}, "P 3p": {"electrons_per_atom": 2.9, "centre_eV": null, "lower_mark_eV": null, "upper_mark_eV": -2.8}, "S 3p": {"electrons_per_atom": 4.6, "centre_eV": -2.1, "lower_mark_eV": -5.4, "upper_mark_eV": -0.5}}, "shares_within_0.3_eV_of_the_valence_band_top_percent": {"S 3p": 91, "P 3p": 3, "Nd 5d": 2, "the rest": 4}, "shares_within_0.3_eV_of_the_conduction_band_bottom_percent": {"Nd 5d": 50, "S 3p": 19, "P 3p": 10, "the rest": 21}, "shares_of_the_highest_filled_state_percent": {"S 3p": 94, "P 3p": 2, "the rest": 4}, "shares_of_the_lowest_empty_state_percent": {"Nd 5d": 42, "S 3p": 22, "P 3p": 14, "the rest": 22}}, "ground_state": {"method": "r²SCAN", "program": "our DFT code", "energy_above_hull_meV_per_atom": 0, "magnetic_order_without_4f_moments": "none"}, "notes_on_the_results": {"notes": ["Part of Nd 5d lies far down, among the s bands, which pull its lower mark down to −11.1 eV, and can pull its centre too, which comes out at −2.98 eV, so neither is given as a value.", "Part of P 3p lies far down, among the s bands, which pull its lower mark down to −12.7 eV, and can pull its centre too, which comes out at −6.98 eV, so neither is given as a value."]}, "run_times": {"this_property": ["Our DFT code, r²SCAN single point with density of states (20 atoms, 48 k-points, 384-point k-mesh for the density of states): 96 s on 16 vCPUs (Intel Xeon)."]}}